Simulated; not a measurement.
{"series": "Single impacts of Xe at 25 eV on Si(100)-(2×1), with one H on each dimer atom, along the normal", "what_changes": "the aim", "about": "These values are gathered from the members' own records, and the series may have further members that aren't given here. A pair of members is compared in the methods that have both. The methods disagree on it if two put it in opposite orders, each by more than any stated margin, and it's otherwise too close to tell if one is within that margin. Signs are counted likewise. A percentage is null where the mean size is within the margin. Agreement between methods doesn't show that they're right.", "quantities": [{"quantity": "the share of its energy that the projectile takes away, in %", "methods_and_checks": ["Each value is from one trajectory of a neutral atom into a slab at rest, by Born–Oppenheimer dynamics in VASP in the functional that is named. It hasn't been checked against measurements. The periodic cells are small, which can change what leaves and the damage. Such cells were tested against much larger ones with Ar, on a learned potential. Where either cell lost an atom off its top, both lost as many in about 70%. The counts of broken bonds differed by 28% of their mean. Bonds are judged by distance."], "members": [{"member": "a point 0.1 Å from the highest Si atom", "note": "In r²SCAN: The Xe is reflected, and keeps 3.53 eV (14.1% of its energy). Nothing else leaves within 666 fs. Once relaxed, atoms of the slab that have moved by over 1 Å: 3 Si and 1 H (the deepest began 5.3 Å beneath the host's top), of which 1 took a like atom's place. The furthest move is 5.19 Å. Bonds between its remaining atoms that are broken: 7 Si–Si and 1 Si–H. New ones: 8 Si–Si and 1 Si–H (1.49 to 2.74 Å). Its own record lists a doubt.", "r²SCAN": 14.1}, {"member": "point 1 of an evenly scattered sequence", "note": "In r²SCAN: The Xe is still trapped at the end, and once relaxed lies 2.7 Å beneath the host's top, 2.65 Å from the nearest Si. Nothing leaves within 574 fs. Once relaxed, atoms of the slab that have moved by over 1 Å: 3 Si (the deepest began 2.4 Å beneath the host's top). The furthest move is 4.57 Å. Bonds between its remaining atoms that are broken: 5 Si–Si. New ones: 6 Si–Si (2.31 to 2.52 Å). Its own record lists a doubt.", "r²SCAN": 0.0}]}, {"quantity": "the projectile's greatest depth beneath the host's highest atom, in Å", "methods_and_checks": ["Each value is from one trajectory of a neutral atom into a slab at rest, by Born–Oppenheimer dynamics in VASP in the functional that is named. It hasn't been checked against measurements."], "members": [{"member": "a point 0.1 Å from the highest Si atom", "note": "Its own record lists a doubt.", "r²SCAN": 1.78}, {"member": "point 1 of an evenly scattered sequence", "note": "Its own record lists a doubt.", "r²SCAN": 3.92}]}, {"quantity": "the greatest kinetic energy of any of the slab's atoms, in eV", "methods_and_checks": ["Each value is from one trajectory of a neutral atom into a slab at rest, by Born–Oppenheimer dynamics in VASP in the functional that is named. It hasn't been checked against measurements."], "members": [{"member": "a point 0.1 Å from the highest Si atom", "note": "Its own record lists a doubt.", "r²SCAN": 7.44}, {"member": "point 1 of an evenly scattered sequence", "note": "Its own record lists a doubt.", "r²SCAN": 5.6}]}, {"quantity": "the potential energy at the step with the greatest force on the projectile, in eV", "methods_and_checks": ["Single points in VASP on structures from one r²SCAN trajectory for each member, counted from the slab at rest and the projectile far away. All the methods share those structures, and what an impact leaves is partly chance, so their agreement doesn't make a jump between members a trend. No such energy has been checked against a measurement."], "members": [{"member": "a point 0.1 Å from the highest Si atom", "note": "Its own record lists a doubt.", "r²SCAN": 7.47, "r²SCAN+rVV10": 7.23, "PBEsol": 6.72, "RPBE": 7.86}, {"member": "point 1 of an evenly scattered sequence", "note": "Its own record lists a doubt.", "r²SCAN": 8.2, "r²SCAN+rVV10": 7.9, "PBEsol": 7.17, "RPBE": 8.63}], "agreement": {"margin": 0.2, "all methods": {"on_each_member's_sign": {"agree": 2, "disagree": 0}, "on_each_pair's_order": {"agree": 1, "disagree": 0}}, "r²SCAN+rVV10 against r²SCAN": {"on_each_member's_sign": {"agree": 2, "disagree": 0}, "on_each_pair's_order": {"agree": 1, "disagree": 0}, "mean_difference": -0.27, "mean_absolute_difference_as_percent_of_the_mean_size": 3.4, "mean_absolute_difference_in_changes_between_members_as_percent_of_their_mean_size": 8.2}, "PBEsol against r²SCAN": {"on_each_member's_sign": {"agree": 2, "disagree": 0}, "on_each_pair's_order": {"agree": 1, "disagree": 0}, "mean_difference": -0.89, "mean_absolute_difference_as_percent_of_the_mean_size": 11.4, "mean_absolute_difference_in_changes_between_members_as_percent_of_their_mean_size": 38.4}, "RPBE against r²SCAN": {"on_each_member's_sign": {"agree": 2, "disagree": 0}, "on_each_pair's_order": {"agree": 1, "disagree": 0}, "mean_difference": 0.41, "mean_absolute_difference_as_percent_of_the_mean_size": 5.2, "mean_absolute_difference_in_changes_between_members_as_percent_of_their_mean_size": 5.5}}}, {"quantity": "the lasting energy of the relaxed slab and of all that left it, in eV", "methods_and_checks": ["Single points in VASP on structures from one r²SCAN trajectory for each member, counted from the slab at rest and the projectile far away. All the methods share those structures, and what an impact leaves is partly chance, so their agreement doesn't make a jump between members a trend. No such energy has been checked against a measurement. The periodic cells are small, which can change what leaves and the damage. Such cells were tested against much larger ones with Ar, on a learned potential. Where either cell lost an atom off its top, both lost as many in about 70%. The counts of broken bonds differed by 28% of their mean. Bonds are judged by distance."], "members": [{"member": "a point 0.1 Å from the highest Si atom", "note": "One k-point couples the damage to its periodic images, so each method's value includes +0.74 eV, by which a shifted 2×2 mesh changes r²SCAN's on the same structures. Its own record lists a doubt.", "r²SCAN": 8.39, "r²SCAN+rVV10": 8.26, "PBEsol": 7.14, "RPBE": 7.86}, {"member": "point 1 of an evenly scattered sequence", "note": "One k-point couples the damage to its periodic images, so each method's value includes +0.62 eV, by which a shifted 2×2 mesh changes r²SCAN's on the same structures. Its own record lists a doubt.", "r²SCAN": 12.43, "r²SCAN+rVV10": 12.12, "PBEsol": 10.65, "RPBE": 11.7}], "agreement": {"margin": 0.3, "all methods": {"on_each_member's_sign": {"agree": 2, "disagree": 0}, "on_each_pair's_order": {"agree": 1, "disagree": 0}}, "r²SCAN+rVV10 against r²SCAN": {"on_each_member's_sign": {"agree": 2, "disagree": 0}, "on_each_pair's_order": {"agree": 1, "disagree": 0}, "mean_difference": -0.22, "mean_absolute_difference_as_percent_of_the_mean_size": 2.1, "mean_absolute_difference_in_changes_between_members_as_percent_of_their_mean_size": 4.5}, "PBEsol against r²SCAN": {"on_each_member's_sign": {"agree": 2, "disagree": 0}, "on_each_pair's_order": {"agree": 1, "disagree": 0}, "mean_difference": -1.52, "mean_absolute_difference_as_percent_of_the_mean_size": 14.6, "mean_absolute_difference_in_changes_between_members_as_percent_of_their_mean_size": 13.1}, "RPBE against r²SCAN": {"on_each_member's_sign": {"agree": 2, "disagree": 0}, "on_each_pair's_order": {"agree": 1, "disagree": 0}, "mean_difference": -0.63, "mean_absolute_difference_as_percent_of_the_mean_size": 6.1, "mean_absolute_difference_in_changes_between_members_as_percent_of_their_mean_size": 5.0}}}]}